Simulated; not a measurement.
{"series": "Adsorption of IMe on hydroxylated crystalline oxides", "what_changes": "the oxide", "about": "These values are gathered from the members' own records, and the series may have further members that aren't given here. A pair of members is compared in the methods that have both. The methods disagree on it if two put it in opposite orders, each by more than any stated margin, and it's otherwise too close to tell if one is within that margin. Signs are counted likewise. A percentage is null where the mean size is within the margin. Agreement between methods doesn't show that they're right.", "quantities": [{"quantity": "adsorption energy, in eV", "methods_and_checks": ["Plane-wave PAW DFT, with one adsorbate in a periodic slab's cell. A learned potential proposed the poses, r²SCAN+rVV10 relaxed the best, and the other functionals took its lowest structure, which they relaxed again on metals and left as it was elsewhere, so another form may be lower in them. Each value is for the lowest structure found in which the adsorbate stays whole, counted from the clean slab and the free adsorbate, and is negative for binding. A member that reacted in every start, or in effect in its lowest structure, is missing. Reactions weren't searched for and no barrier was calculated, so a member with no remark on a lower product may be only metastable too. Members can also differ in their cell, as each one's coverage shows, and unlike surfaces in their slab's thickness and in how fully they're ended."], "members": [{"member": "hydroxylated α-Al₂O₃(0001), with 15.3 bridging OH per nm²", "note": "0.7 per nm²; no bond to the surface; its class is unchecked against measurements", "r²SCAN+rVV10": -0.9, "rev-vdW-DF2": -0.86, "RPBE-D3": -0.91, "HSE06-D3": -0.97, "ωB97M-V": -0.86}, {"member": "hydroxylated anatase TiO₂(001), with 4.7 terminal OH per nm²", "note": "0.8 per nm²; C bonded to the surface's Ti at 2.29 Å; the search also met a lower product of a reaction, at -2.27 eV in r²SCAN+rVV10; its class is unchecked against measurements", "r²SCAN+rVV10": -1.53, "rev-vdW-DF2": -1.31, "RPBE-D3": -1.44, "HSE06-D3": -1.62, "ωB97M-V": -1.57}, {"member": "hydroxylated monoclinic ZrO₂(-111), with 4.5 bridging OH per nm²", "note": "0.8 per nm²; C bonded to the surface's Zr at 2.49 Å, with 1 Zr–O bond of the slab opened; its class is unchecked against measurements", "r²SCAN+rVV10": -1.56, "rev-vdW-DF2": -1.41, "RPBE-D3": -1.52, "HSE06-D3": -1.71, "ωB97M-V": -1.56}, {"member": "hydroxylated monoclinic HfO₂(-111), with 2.3 terminal OH and 2.3 bridging OH per nm²", "note": "0.8 per nm²; C bonded to the surface's Hf at 2.49 Å; its class is unchecked against measurements", "r²SCAN+rVV10": -1.83, "rev-vdW-DF2": -1.61, "RPBE-D3": -1.66, "HSE06-D3": -1.86, "ωB97M-V": -1.84}], "agreement": {"margin": 0.05, "all methods": {"on_each_member's_sign": {"agree": 4, "disagree": 0}, "on_each_pair's_order": {"agree": 5, "disagree": 0, "too_close_to_tell": 1}}, "rev-vdW-DF2 against r²SCAN+rVV10": {"on_each_member's_sign": {"agree": 4, "disagree": 0}, "on_each_pair's_order": {"agree": 5, "disagree": 0, "too_close_to_tell": 1}, "mean_difference": 0.158, "mean_absolute_difference_as_percent_of_the_mean_size": 10.8, "mean_absolute_difference_in_changes_between_members_as_percent_of_their_mean_size": 21.6}, "RPBE-D3 against r²SCAN+rVV10": {"on_each_member's_sign": {"agree": 4, "disagree": 0}, "on_each_pair's_order": {"agree": 5, "disagree": 0, "too_close_to_tell": 1}, "mean_difference": 0.0725, "mean_absolute_difference_as_percent_of_the_mean_size": 5.3, "mean_absolute_difference_in_changes_between_members_as_percent_of_their_mean_size": 20.9}, "HSE06-D3 against r²SCAN+rVV10": {"on_each_member's_sign": {"agree": 4, "disagree": 0}, "on_each_pair's_order": {"agree": 5, "disagree": 0, "too_close_to_tell": 1}, "mean_difference": -0.085, "mean_absolute_difference_as_percent_of_the_mean_size": 5.8, "mean_absolute_difference_in_changes_between_members_as_percent_of_their_mean_size": 13.5}, "ωB97M-V against r²SCAN+rVV10": {"on_each_member's_sign": {"agree": 4, "disagree": 0}, "on_each_pair's_order": {"agree": 5, "disagree": 0, "too_close_to_tell": 1}, "mean_difference": -0.0025, "mean_absolute_difference_as_percent_of_the_mean_size": 1.5, "mean_absolute_difference_in_changes_between_members_as_percent_of_their_mean_size": 8.9}}}]}